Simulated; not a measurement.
{"formula": "Y2(SeO3)3", "space_group": "P-1", "property": "elastic stiffness", "method": {"name": "r²SCAN, from the stresses under strains of about 1% with the atoms relaxed, at 0 K", "program": "dft", "known_error": "In our tests of r²SCAN on semiconductors and insulators without moments, the bulk modulus was typically 6% from the measured one (167 crystals), and the shear modulus 4%, mostly too high (57)."}, "notes": ["The constants are the independent ones, in Voigt's notation, with x along a and y in the plane of a and b.", "The first three moduli are a polycrystal's, as Hill's means of Reuss's and Voigt's bounds, and they give the sound speeds and the Debye temperature. The hydrostatic bulk modulus is a single crystal's, in the limit of zero pressure. The minimum conductivity is Cahill's estimate of what vibrations alone would carry in the same solid fully disordered, at high temperature, and isn't the crystal's.", "An elastically stable crystal can still have unstable vibrations.", "The remaining notes are on the crystal's structure and ground state.", "The gap in r²SCAN is typically 20 to 30% too narrow, by our tests."], "caution": "Some of these results are doubtful; see the notes after them.", "values": {"bulk_modulus_GPa": 46.9, "shear_modulus_GPa": 25.3, "young_modulus_GPa": 64.4, "poisson_ratio": 0.27, "elastically_stable": true, "elastic_constants_GPa": {"C11": 151, "C12": 17.2, "C13": 10.0, "C22": 80.6, "C23": 33.1, "C33": 97.8, "C44": 24.1, "C55": 22.7, "C66": 13.2, "C14": 2.7, "C15": -4.4, "C16": -1.5, "C24": -14.1, "C25": -7.1, "C26": -0.3, "C34": 3.5, "C35": -11.9, "C36": -6.8, "C45": -0.6, "C46": -1.4, "C56": -2.6}, "density_g_per_cm3": 4.33, "hydrostatic_bulk_modulus_GPa": 43.9, "bulk_modulus_bounds_GPa": [43.9, 50.0], "shear_modulus_bounds_GPa": [20.7, 29.9], "universal_anisotropy_index": 2.4, "bulk_over_shear_modulus": 1.85, "young_moduli_along_x_y_z_GPa": [145, 57.6, 73.2], "linear_compressibilities_along_x_y_z_per_TPa": [5.26, 9.69, 7.85], "longitudinal_sound_speed_km_per_s": 4.32, "transverse_sound_speed_km_per_s": 2.42, "mean_sound_speed_km_per_s": 2.69, "debye_temperature_K": 323, "minimum_lattice_thermal_conductivity_W_per_m_K": 0.83}, "structure": {"cell": {"a": 7.026, "b": 8.078, "c": 8.993, "alpha": 71.35, "beta": 70, "gamma": 66.05}, "sites": [["Y", "2i", 0.1656, 0.2721, 0.4102], ["Y", "2i", 0.2408, 0.7372, 0.798], ["Se", "2i", 0.0739, 0.2245, 0.8014], ["Se", "2i", 0.3529, 0.2501, 0.0345], ["Se", "2i", 0.3876, 0.7605, 0.4129], ["O", "2i", 0.0167, 0.5945, 0.3495], ["O", "2i", 0.0941, 0.2874, 0.15], ["O", "2i", 0.1395, 0.0585, 0.6946], ["O", "2i", 0.1474, 0.7931, 0.0534], ["O", "2i", 0.1575, 0.7496, 0.5605], ["O", "2i", 0.33, 0.4354, 0.8826], ["O", "2i", 0.3433, 0.9867, 0.3459], ["O", "2i", 0.4335, 0.3058, 0.1662], ["O", "2i", 0.4664, 0.2926, 0.448]], "relaxed_in": "r²SCAN", "starting_structure": "a guess, made by putting other elements into another crystal's structure, and relaxing or resizing it with learned potentials"}, "ground_state": {"method": "r²SCAN", "program": "dft", "energy_above_hull_meV_per_atom": 0, "magnetic_order": "none"}, "notes_on_the_results": {"notes": ["The crystal is so anisotropic that its polycrystal's shear modulus, and what follows from that, is only a rough guide.", "The remaining notes are on the crystal's structure and ground state.", "Learned potentials relaxed some other structures of this formula and put them higher, and DFT didn't calculate them, so one may still be lower."]}, "run_times": {"this_property": ["r²SCAN relaxation in a fixed cell for the elastic constants, 13 runs (28 atoms, 48 k-points): from 14 s (1 step) to 45 s (6 steps) on 16 vCPUs (AMD EPYC), summing to 7.4 min."]}}